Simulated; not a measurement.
{"property": "segregation of a dopant, solute or vacancy to a planar fault", "host": "WSi2", "host_structure": "C11b", "fault": "stacking fault on (1 1 0), with a shift of 1/4[1 -1 1]", "guest": "Ge on a site of Si", "series": ["Guests on sites of Si at the stacking fault on (1 1 0), with a shift of 1/4[1 -1 1] in C11b WSi2"], "definition": "A segregation energy is that of the cell with the guest at a site, less that with it at the reference, 12.5 Å from the fault's middle. A negative one means that the fault binds the guest.", "method": "r²SCAN, with plane waves and PAW, in a fixed periodic cell of 132 sites, in which the faults lie 25 Å apart and the guest 9.0 Å from its images. The learned potential PET-MAD, which knows no charge, relaxed 15 starts, with the guest or its neighbours pushed off each site. r²SCAN relaxed every atom, from each ideal site, keeping each start's symmetry. The plane waves faded out smoothly about a cutoff of 360 eV, with Gaussian smearing of 0.2 eV, and energies are taken to zero width. It was relaxed on 3×3×1 k-points, and its energy is on 8×8×2. The DFT code's search for lower electronic states ran on each final structure, on the coarser mesh, and included magnetic ones. PBEsol and RPBE repeated the main sites as single points on r²SCAN's structures, at 330 and 330 eV. The structures were scaled by 0.999 for PBEsol and 1.011 for RPBE, which brings the pure host to that functional's own volume. There is no spin–orbit coupling, and no vibration or temperature. Neighbours are listed out to 3.15 Å, or to 1.22 times the nearest one's distance if that is more.", "known_errors": "These segregation energies haven't been checked against measurements. Wider or longer cells, or denser k-meshes, moved the energies of ten substitutional solutes in nonmagnetic elemental metals by 0.005 eV (5%) on average, and at most by 0.02. Larger cells weren't tried in compounds. A search with three times the starts and no symmetry changed one of 13 cases drawn at random, none of them an interstitial, by over 0.01 eV. That was Ni in TiN, by 0.06, which can leave its site in several directions. A metal's expansion is an estimate, corrected by the finer mesh's stress and a guessed stiffness, and can differ by 0.05 Å from its relaxed structure's.", "segregation_energy_on_the_site_nearest_the_fault's_middle_eV": {"r2SCAN": 0.052, "PBEsol": 0.045, "RPBE": 0.047}, "agreement": "The methods agree on the sign. They span 0.007, or 15% of their mean size.", "lowest_site_near_the_fault": {"height_ang": -5.65, "segregation_energy_eV": {"r2SCAN": -0.002, "PBEsol": -0.002, "RPBE": -0.002}}, "sites": [{"height_ang": 1.11, "segregation_energy_eV": {"r2SCAN": 0.052, "PBEsol": 0.045, "RPBE": 0.047}, "r2SCAN": {"without_the_guest": {"neighbours_ang": "2 Si at 2.577, 2 W at 2.591, 2 W at 2.609, 1 Si at 2.612, 1 Si at 2.622, 1 Si at 2.634, 1 W at 2.636", "bader_charge_e": -0.04}, "neighbours_ang": "1 Si at 2.602, 1 W at 2.608, 1 Si at 2.610, 1 W at 2.614, 1 W at 2.624, 1 W at 2.632, 1 Si at 2.638, 1 Si at 2.652, 1 Si at 2.667, 1 W at 2.672, 1 Si at 3.169", "move_off_the_site_ang": 0.01, "bader_charge_e": -0.19, "segregation_on_the_coarser_mesh_eV": 0.049}}, {"height_ang": -3.38, "segregation_energy_eV": {"r2SCAN": 0.022, "PBEsol": 0.019, "RPBE": 0.019}, "r2SCAN": {"without_the_guest": {"neighbours_ang": "1 Si at 2.577, 2 W at 2.603, 3 W at 2.612, 1 Si at 2.612, 1 Si at 2.625, 2 Si at 2.632", "bader_charge_e": -0.04}, "neighbours_ang": "1 Si at 2.610, 1 W at 2.619, 3 W at 2.634, 1 W at 2.639, 2 Si at 2.644, 2 Si at 2.653", "move_off_the_site_ang": 0.02, "bader_charge_e": -0.19, "segregation_on_the_coarser_mesh_eV": 0.021}}, {"height_ang": -5.65, "segregation_energy_eV": {"r2SCAN": -0.002, "PBEsol": -0.002, "RPBE": -0.002}, "r2SCAN": {"without_the_guest": {"neighbours_ang": "1 Si at 2.570, 3 W at 2.608, 2 W at 2.617, 4 Si at 2.631", "bader_charge_e": -0.03}, "neighbours_ang": "1 Si at 2.602, 1 W at 2.624, 3 W at 2.635, 1 W at 2.647, 4 Si at 2.653", "move_off_the_site_ang": 0.02, "bader_charge_e": -0.18, "segregation_on_the_coarser_mesh_eV": -0.002}}, {"height_ang": -10.19, "segregation_energy_eV": {"r2SCAN": 0.0}, "r2SCAN": {"without_the_guest": {"neighbours_ang": "1 Si at 2.577, 5 W at 2.612, 4 Si at 2.629", "bader_charge_e": -0.04}, "neighbours_ang": "1 Si at 2.608, 1 W at 2.621, 3 W at 2.637, 1 W at 2.641, 4 Si at 2.651", "move_off_the_site_ang": 0.02, "bader_charge_e": -0.19, "segregation_on_the_coarser_mesh_eV": -0.001}}, {"height_ang": 12.46, "role": "the reference", "stands_at_eV": 0.0, "r2SCAN": {"without_the_guest": {"neighbours_ang": "1 Si at 2.577, 5 W at 2.612, 4 Si at 2.628", "bader_charge_e": -0.04}, "neighbours_ang": "1 Si at 2.608, 1 W at 2.621, 4 W at 2.638, 4 Si at 2.651", "move_off_the_site_ang": 0.02, "bader_charge_e": -0.19}}], "relaxation_volume_at_the_reference_from_the_cell's_pressure_r2SCAN_ang3": 2.4, "clean_fault_r2SCAN": {"energy_mJ_per_m2": 518, "expansion_along_the_normal_ang": -0.06, "volume_for_each_site_ang3": 13.38}, "perfect_crystal_r2SCAN": {"space_group": "I4/mmm (139)", "unstrained_cell_to_which_the_indices_refer": {"a_ang": 3.211, "b_ang": 3.211, "c_ang": 7.804, "alpha": 90.0, "beta": 90.0, "gamma": 90.0}, "bulk_modulus_at_fixed_shape_and_sites_GPa": 237}, "structures_r2SCAN": {"about": "The atoms are those nearest the guest, in Å from it, with z along the fault's normal.", "cell_ang": [[9.029, 0.0, 0.0], [4.46, 7.85, 0.0], [-2.257, 0.0, 24.918]], "at_a_height_of_1.11_ang": ["Ge 0.000 0.000 0.000", "Si 2.252 -1.303 -0.002", "W 2.242 1.332 0.002", "Si -0.034 -1.301 -2.262", "W -0.037 1.336 -2.247", "W -0.004 -2.624 0.002", "W -1.161 -0.644 2.272", "Si 1.118 0.679 2.291", "Si -2.315 -1.292 0.005", "Si -0.068 2.666 -0.008", "W -2.314 1.336 0.003", "Si 2.250 0.010 -2.231", "Si -2.268 0.011 -2.231", "Si 1.102 -1.955 2.265", "Si -1.184 1.974 2.264", "Si 2.197 2.642 -2.235", "W 3.362 -0.638 2.263", "W 2.250 -2.600 -2.242", "W -2.264 -2.599 -2.234", "Si -1.122 -3.253 2.265", "W 1.078 3.285 2.255", "Si -3.408 0.674 2.266", "Si -2.319 2.642 -2.234", "Si 3.337 1.976 2.266", "Si 4.499 0.017 -0.003", "Si -2.233 -3.922 -0.002", "Si 0.019 -3.922 -2.233", "Si 2.264 -3.917 -0.002", "Si -3.414 -1.953 2.270", "Si -0.043 0.007 4.542"], "at_the_reference": ["Ge 0.000 0.000 0.000", "Si -2.254 -1.312 0.000", "W 2.265 1.318 0.000", "W 0.016 -2.636 0.000", "W -2.284 1.316 0.000", "W -1.135 -0.661 2.290", "W -1.135 -0.661 -2.290", "Si -0.012 2.650 0.000", "Si 2.298 -1.320 0.000", "Si 1.142 0.665 2.299", "Si 1.143 0.665 -2.299", "Si -1.157 1.954 -2.272", "Si 1.127 -1.971 2.272", "Si -1.157 1.954 2.272", "Si 1.128 -1.971 -2.272", "Si -3.383 0.659 -2.273", "Si -1.099 -3.267 2.273", "Si -1.098 -3.267 -2.273", "Si -3.383 0.659 2.273", "W 1.103 3.269 2.273", "W 1.103 3.269 -2.273", "W 3.387 -0.656 2.273", "W 3.387 -0.656 -2.273", "Si 2.223 3.914 0.000", "Si 4.501 0.000 0.000", "Si 3.363 1.957 2.270", "Si 3.363 1.957 -2.270", "Si -3.386 -1.970 2.275", "Si -3.385 -1.970 -2.275", "Si -0.016 -0.009 4.548"]}, "run_times": ["r²SCAN relaxation of the perfect crystal, in the DFT code (3 atoms): 45 s on 8 vCPUs (AMD EPYC).", "a search of a boundary's structures on the learned potential PET-MAD (33 atoms): 40 s on 16 vCPUs (Intel Xeon).", "r²SCAN relaxation of a fault, with single points of it and of the perfect crystal, in the DFT code (33 atoms): 418 s on 16 vCPUs (AMD EPYC).", "a search of a guest's sites and forms on the learned potential PET-MAD (132 atoms): 38 s on 16 vCPUs (AMD EPYC).", "r²SCAN runs of the wide cell without a guest, in the DFT code, 2 runs (132 atoms): 104 to 252 s each on 16 vCPUs (AMD EPYC).", "r²SCAN relaxation and single point of a guest at one site, in the DFT code, 5 runs (132 atoms): 658 to 1,216 s each on 16 vCPUs (AMD EPYC, Intel Xeon, Intel Xeon 6975P-C).", "PBEsol search for the perfect crystal's volume, in the DFT code (3 atoms): 11 s on 8 vCPUs (AMD EPYC).", "PBEsol single points on r²SCAN's structures, in the DFT code, 4 runs (132 atoms): 257 to 593 s each on 16 vCPUs (AMD EPYC, Intel Xeon).", "RPBE search for the perfect crystal's volume, in the DFT code (3 atoms): 21 s on 8 vCPUs (AMD EPYC).", "RPBE single points on r²SCAN's structures, in the DFT code, 4 runs (132 atoms): 394 to 1,204 s each on 16 vCPUs (Intel Xeon)."]}